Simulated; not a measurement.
{"series": "Diffusion of Y along the Σ11 (113)[1-10] symmetric tilt boundary of metals", "what_changes": "the host", "about": "These values are gathered from the members' own records, and the series may have further members that aren't given here. A pair of members is compared in the methods that have both. The methods disagree on it if two put it in opposite orders, each by more than any stated margin, and it's otherwise too close to tell if one is within that margin. Signs are counted likewise. A percentage is null where the mean size is within the margin. Agreement between methods doesn't show that they're right.", "quantities": [{"quantity": "activation energy in the easiest direction, in eV", "methods_and_checks": ["r²SCAN forms and saddles in the DFT code, from a learned potential's search, with the other methods as single points on those structures, scaled to their own lattices. They're at 0 K, with one defect in a small periodic cell. Each activation energy counts from the lowest state in its own cell, so a boundary that binds the mover can have a higher one than the crystal and still carry more. H, B, C, N and O were made to travel only as interstitials. This sort missed its lab check, of activation energies in metals. Differences between guests in one metal were off by 0.41 eV, or 148% of their measured size. Differences between metals' self-diffusion were off by 0.50 eV, or 54% of their measured size. Most guests' measurements are of the triple product, which includes segregation, and were compared with the route's top over the guest in the perfect crystal. The median of three of our higher-energy boundaries stood for a polycrystal. Each was taken in its easiest direction, though a real polycrystal needs the harder ones too."], "members": [{"member": "Cu (fcc)", "note": "For Y in place of Cu, with one Cu vacancy, at the boundary: in this narrow cell it can travel through its periodic image, by a closed row of displaced atoms or by leaving a part of itself behind, which is no lone defect's route. Such forms, and the hops whose proposed paths do so, were set aside. ", "r²SCAN": 1.99, "PBEsol": 2.03, "RPBE": 1.69}, {"member": "Rh (fcc)", "r²SCAN": 2.64, "PBEsol": 2.74, "RPBE": 2.43}, {"member": "Ir (fcc)", "r²SCAN": 3.57, "PBEsol": 3.51, "RPBE": 3.28}], "agreement": {"margin": 0.05, "all methods": {"on_each_member's_sign": {"agree": 3, "disagree": 0}, "on_each_pair's_order": {"agree": 3, "disagree": 0}}, "PBEsol against r²SCAN": {"on_each_member's_sign": {"agree": 3, "disagree": 0}, "on_each_pair's_order": {"agree": 3, "disagree": 0}, "mean_difference": 0.0267, "mean_absolute_difference_as_percent_of_the_mean_size": 2.4, "mean_absolute_difference_in_changes_between_members_as_percent_of_their_mean_size": 10.1}, "RPBE against r²SCAN": {"on_each_member's_sign": {"agree": 3, "disagree": 0}, "on_each_pair's_order": {"agree": 3, "disagree": 0}, "mean_difference": -0.267, "mean_absolute_difference_as_percent_of_the_mean_size": 9.8, "mean_absolute_difference_in_changes_between_members_as_percent_of_their_mean_size": 5.7}}}, {"quantity": "segregation energy of the lowest state, in eV (negative where it's bound)", "methods_and_checks": ["r²SCAN forms and saddles in the DFT code, from a learned potential's search, with the other methods as single points on those structures, scaled to their own lattices. They're at 0 K, with one defect in a small periodic cell. Each activation energy counts from the lowest state in its own cell, so a boundary that binds the mover can have a higher one than the crystal and still carry more. H, B, C, N and O were made to travel only as interstitials. This sort missed its lab check, of activation energies in metals. Differences between guests in one metal were off by 0.41 eV, or 148% of their measured size. Differences between metals' self-diffusion were off by 0.50 eV, or 54% of their measured size. Most guests' measurements are of the triple product, which includes segregation, and were compared with the route's top over the guest in the perfect crystal. The median of three of our higher-energy boundaries stood for a polycrystal. Each was taken in its easiest direction, though a real polycrystal needs the harder ones too."], "members": [{"member": "Cu (fcc)", "note": "For Y in place of Cu, with one Cu vacancy, at the boundary: in this narrow cell it can travel through its periodic image, by a closed row of displaced atoms or by leaving a part of itself behind, which is no lone defect's route. Such forms, and the hops whose proposed paths do so, were set aside. ", "r²SCAN": -1.41, "PBEsol": -1.31, "RPBE": -1.17}, {"member": "Rh (fcc)", "r²SCAN": -0.73, "PBEsol": -0.63, "RPBE": -0.66}, {"member": "Ir (fcc)", "r²SCAN": -1.31, "PBEsol": -1.03, "RPBE": -1.18}], "agreement": {"margin": 0.05, "all methods": {"on_each_member's_sign": {"agree": 3, "disagree": 0}, "on_each_pair's_order": {"agree": 2, "disagree": 0, "too_close_to_tell": 1}}, "PBEsol against r²SCAN": {"on_each_member's_sign": {"agree": 3, "disagree": 0}, "on_each_pair's_order": {"agree": 3, "disagree": 0}, "mean_difference": 0.16, "mean_absolute_difference_as_percent_of_the_mean_size": 13.9, "mean_absolute_difference_in_changes_between_members_as_percent_of_their_mean_size": 26.5}, "RPBE against r²SCAN": {"on_each_member's_sign": {"agree": 3, "disagree": 0}, "on_each_pair's_order": {"agree": 2, "disagree": 0, "too_close_to_tell": 1}, "mean_difference": 0.147, "mean_absolute_difference_as_percent_of_the_mean_size": 12.8, "mean_absolute_difference_in_changes_between_members_as_percent_of_their_mean_size": 25.0}}}, {"quantity": "activation energy in the easiest direction less the perfect crystal's, in eV", "methods_and_checks": ["r²SCAN forms and saddles in the DFT code, from a learned potential's search, with the other methods as single points on those structures, scaled to their own lattices. They're at 0 K, with one defect in a small periodic cell. Each activation energy counts from the lowest state in its own cell, so a boundary that binds the mover can have a higher one than the crystal and still carry more. H, B, C, N and O were made to travel only as interstitials. This sort missed its lab check, of activation energies in metals. Differences between guests in one metal were off by 0.41 eV, or 148% of their measured size. Differences between metals' self-diffusion were off by 0.50 eV, or 54% of their measured size. Most guests' measurements are of the triple product, which includes segregation, and were compared with the route's top over the guest in the perfect crystal. The median of three of our higher-energy boundaries stood for a polycrystal. Each was taken in its easiest direction, though a real polycrystal needs the harder ones too."], "members": [{"member": "Cu (fcc)", "note": "For Y in place of Cu, with one Cu vacancy, at the boundary: in this narrow cell it can travel through its periodic image, by a closed row of displaced atoms or by leaving a part of itself behind, which is no lone defect's route. Such forms, and the hops whose proposed paths do so, were set aside. ", "r²SCAN": 0.68, "PBEsol": 0.6, "RPBE": 0.55}, {"member": "Rh (fcc)", "r²SCAN": -0.49, "PBEsol": -0.73, "RPBE": -0.47}, {"member": "Ir (fcc)", "r²SCAN": -0.13, "PBEsol": -0.55, "RPBE": -0.18}], "agreement": {"margin": 0.05, "all methods": {"on_each_member's_sign": {"agree": 3, "disagree": 0}, "on_each_pair's_order": {"agree": 3, "disagree": 0}}, "PBEsol against r²SCAN": {"on_each_member's_sign": {"agree": 3, "disagree": 0}, "on_each_pair's_order": {"agree": 3, "disagree": 0}, "mean_difference": -0.247, "mean_absolute_difference_as_percent_of_the_mean_size": 56.9, "mean_absolute_difference_in_changes_between_members_as_percent_of_their_mean_size": 29.1}, "RPBE against r²SCAN": {"on_each_member's_sign": {"agree": 3, "disagree": 0}, "on_each_pair's_order": {"agree": 3, "disagree": 0}, "mean_difference": -0.0533, "mean_absolute_difference_as_percent_of_the_mean_size": 15.4, "mean_absolute_difference_in_changes_between_members_as_percent_of_their_mean_size": 12.8}}}, {"quantity": "activation energy of that mover's dilute flux in the easiest direction less the perfect crystal's, in eV (with the segregation energy counted)", "methods_and_checks": ["r²SCAN forms and saddles in the DFT code, from a learned potential's search, with the other methods as single points on those structures, scaled to their own lattices. They're at 0 K, with one defect in a small periodic cell. Each activation energy counts from the lowest state in its own cell, so a boundary that binds the mover can have a higher one than the crystal and still carry more. H, B, C, N and O were made to travel only as interstitials. This sort missed its lab check, of activation energies in metals. Differences between guests in one metal were off by 0.41 eV, or 148% of their measured size. Differences between metals' self-diffusion were off by 0.50 eV, or 54% of their measured size. Most guests' measurements are of the triple product, which includes segregation, and were compared with the route's top over the guest in the perfect crystal. The median of three of our higher-energy boundaries stood for a polycrystal. Each was taken in its easiest direction, though a real polycrystal needs the harder ones too."], "members": [{"member": "Cu (fcc)", "note": "For Y in place of Cu, with one Cu vacancy, at the boundary: in this narrow cell it can travel through its periodic image, by a closed row of displaced atoms or by leaving a part of itself behind, which is no lone defect's route. Such forms, and the hops whose proposed paths do so, were set aside. ", "r²SCAN": -0.73, "PBEsol": -0.71, "RPBE": -0.62}, {"member": "Rh (fcc)", "r²SCAN": -1.22, "PBEsol": -1.36, "RPBE": -1.14}, {"member": "Ir (fcc)", "r²SCAN": -1.43, "PBEsol": -1.58, "RPBE": -1.35}], "agreement": {"margin": 0.05, "all methods": {"on_each_member's_sign": {"agree": 3, "disagree": 0}, "on_each_pair's_order": {"agree": 3, "disagree": 0}}, "PBEsol against r²SCAN": {"on_each_member's_sign": {"agree": 3, "disagree": 0}, "on_each_pair's_order": {"agree": 3, "disagree": 0}, "mean_difference": -0.09, "mean_absolute_difference_as_percent_of_the_mean_size": 9.2, "mean_absolute_difference_in_changes_between_members_as_percent_of_their_mean_size": 24.3}, "RPBE against r²SCAN": {"on_each_member's_sign": {"agree": 3, "disagree": 0}, "on_each_pair's_order": {"agree": 3, "disagree": 0}, "mean_difference": 0.09, "mean_absolute_difference_as_percent_of_the_mean_size": 8.0, "mean_absolute_difference_in_changes_between_members_as_percent_of_their_mean_size": 4.3}}}]}